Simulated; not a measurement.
{"material": "Fm-3m PbS(100) on P6₃/mmc WSe₂(0001)", "family": "junctions of semiconductors and insulators", "design": {"substrate": "WSe2", "film": "PbS", "fit": 1}, "method": "One abrupt interface between two stoichiometric slabs in vacuum, at 0 K, with the film strained to the substrate. Indices are on the axes of each space group's standard setting. Each crystal was relaxed beforehand in r²SCAN+rVV10 in VASP. The learned potential PET-MAD ranked its faces and endings, and with D3 chose the arrangement, and but for magnetic metals and some other magnets set the film's thinning and inner displacements and each slab's far face, which DFT holds as they are. r²SCAN+rVV10 in our DFT code (PAW, 480 eV, dipole correction) relaxed up to 6 Å on each side of the interface, and the same atoms of each slab alone, for up to three pairs of endings. The values are those of the pair with the highest work of separation less the cost of its two cuts, which is the potential's less what the bare slabs gain in DFT. Band edges are those of the unstrained bulk crystals in HSE06, plus any spin–orbit shift, lined up by the atoms' potentials in each slab's middle, and followed to the interface along any field there. The spin–orbit shifts of PbS are HSE06's own, on that build. They're how far the whole zone's edges move, against the mean potential, when the coupling is turned on. The spin–orbit shifts of WSe₂ are from r²SCAN in VASP.", "check_against_measurements": {"summary": "The valence offsets were compared with published measurements on 103 pairs, whatever face was measured, and the conduction offsets on 40, many of them derived from measured gaps. They were 0.91 and 0.93 eV off (root mean square). Half of the valence offsets were within 0.38 eV, but 19 missed by over 1 eV, and the worst by 3.9 eV. Sorted afterwards, those with a face that is said to be made neutral by a partly filled plane, or with a warning of a field, did no better than predicting no change, and those with a gap of over 6 eV were about 1.2 eV off. The work and the dipole are unchecked. About a fifth of the library was added after this comparison: most of its magnets, ordered alloys and semimetals, every crystal of over 24 atoms, and those with Pr, Nd or a noble gas.", "properties": {"valence offset": {"bar": "missed, with a mean error in a change of 0.92 eV, against a bar of 0.35 and 1.76 for predicting no change", "least_change_taken_as_resolved": "0.95 eV"}, "conduction offset": {"bar": "missed, with a mean error in a change of 0.70 eV, against a bar of 0.35 and 1.42 for predicting no change", "least_change_taken_as_resolved": "0.95 eV"}}}, "known_limit": "Our DFT code often warns that a k-mesh, which is shifted off Γ, lacks the crystal's symmetry. For 107 bulk crystals with that warning, the HSE06 gaps were within 0.1 eV of VASP's. Its effect on the slabs is untested.", "warnings": ["Nothing tests how far the two crystals would react in time, or whether this interface could be grown. Other faces, endings or oxygen contents can give very different values."], "caution": "Some of these results are doubtful; see the notes after them.", "substrate": {"formula": "WSe2", "space_group": "P6_3/mmc", "lattice_lengths_A": [3.299, 3.299, 13.083], "face": "(0001)", "cells_in_the_ending": 1, "outer_planes_before_relaxing": "Se, W at 1.7 Å", "on_the_relaxed_bare_face": "each element's outermost atom lies at a depth of 0.0 Å for Se and 1.7 Å for W", "hse06_gap_eV": 1.4, "r2scan_rvv10_gap_without_spin_orbit_coupling_eV": 1.12, "spin_orbit_coupling_included": true, "bare_ionisation_energy_eV": 5.12, "bare_electron_affinity_eV": 3.72}, "film": {"formula": "PbS", "space_group": "Fm-3m", "lattice_lengths_A": [5.944, 5.944, 5.944], "face": "(100)", "cells_in_the_ending": 1, "outer_planes_before_relaxing": "PbS, PbS at 3.0 Å", "on_the_relaxed_bare_face": "each element's outermost atom lies at a depth of 0.0 Å for Pb and 0.1 Å for S", "note": "The lattice lengths are the unstrained crystal's, and the bare levels the strained film's.", "hse06_gap_eV": 0.3, "r2scan_rvv10_gap_without_spin_orbit_coupling_eV": 0.59, "spin_orbit_coupling_included": true, "bare_ionisation_energy_eV": 4.28, "bare_electron_affinity_eV": 3.98}, "fit": "5 cells of PbS(100) on 9 of WSe₂(0001), with [001] along [1-100], in 84.8 Å² and 188 atoms; the film is strained by −0.1% and −3.9% in the plane and +0.8% along its normal", "values": {"valence_offset_eV": 0.76, "conduction_offset_eV": -0.33, "work_of_separation_J_per_m2": 0.41, "shortest_distance_across_A": 3.57, "interface_dipole_eV": -0.07, "alignment": "straddling (type I), with the lower conduction edge in PbS and the higher valence edge in PbS"}, "standard_errors": {}, "definitions": {"valence_offset_eV": "The film's valence edge less the substrate's.", "conduction_offset_eV": "The film's conduction edge less the substrate's.", "work_of_separation_J_per_m2": "The energy to part the interface into two relaxed slabs, with the film still strained.", "shortest_distance_across_A": "The shortest distance between an atom of the substrate and one of the film.", "interface_dipole_eV": "How far joining raises the film's levels against the substrate's, from where a common vacuum level puts them."}, "search": ["the learned potential PET-MAD, with D3's dispersion, relaxed 32 placings, and has a work of separation of 0.45 J/m² for this one", "WSe₂ ends, before relaxing and in one cell of its face, in Se, W at 1.7 Å", "PbS ends, before relaxing and in one cell of its face, in PbS, PbS at 3.0 Å"], "other_endings": [], "bonding": "shortest distance across 3.57 Å (Pb–Se, the film's atom first); contacts within 1.17 times their covalent radii and 0.7 Å of both atoms' shortest: none", "structure": {"cell_A": [[0.0, 5.715, 0.0], [-14.847, -2.857, 0.0], [0.0, 0.0, 60.48]], "symbols": "Se W Se Se W Se Se W Se Se W Se Se W Se Se W Se Se W Se Se W Se Se W Se Se W Se Se W Se Se W Se Se W Se Se W Se Se W Se Se W Se Se W Se Se W Se Se W Se Se W Se Se W Se Se W Se Se W Se Se W Se Se W Se Se W Se Se W Se Se W Se Se W Se Se W Se Se W Se Se W Se Se W Se Se W Se Se W Se Se W Se Pb S Pb S Pb S Pb S Pb S Pb S Pb S Pb S Pb S Pb S Pb S Pb S Pb S Pb S Pb S Pb S Pb S Pb S Pb S Pb S Pb S Pb S Pb S Pb S Pb S Pb S Pb S Pb S Pb S Pb S Pb S Pb S Pb S Pb S Pb S Pb S Pb S Pb S Pb S Pb S", "substrate_atoms": 108, "positions_from_the_learned_potential_A": [[-11.54, 0.95, 6.55], [-13.19, 1.9, 8.22], [-11.54, 0.95, 9.88], [-13.2, 1.9, 13.19], [-11.55, 0.95, 14.86], [-13.2, 1.9, 16.52], [-11.55, 0.95, 19.73], [-13.2, 1.9, 21.4], [-11.55, 0.95, 23.07], [-13.22, 1.88, 26.37], [-11.58, 0.93, 28.04], [-13.22, 1.88, 29.7], [-8.24, 0.95, 6.55], [-9.89, 1.9, 8.22], [-8.24, 0.95, 9.88], [-9.9, 1.9, 13.19], [-8.25, 0.95, 14.86], [-9.9, 1.9, 16.52], [-8.25, 0.95, 19.73], [-9.9, 1.9, 21.4], [-8.25, 0.95, 23.07], [-9.93, 1.89, 26.38], [-8.28, 0.94, 28.03], [-9.93, 1.89, 29.7], [-9.89, 3.8, 6.55], [-11.54, -0.96, 8.22], [-9.89, 3.8, 9.88], [-11.55, -0.95, 13.19], [-9.9, -1.9, 14.86], [-11.55, -0.95, 16.52], [-9.9, -1.9, 19.73], [-11.55, -0.95, 21.4], [-9.9, -1.9, 23.07], [-11.58, -0.97, 26.37], [-9.93, 3.79, 28.04], [-11.58, -0.98, 29.69], [-4.94, 0.95, 6.55], [-6.59, 1.9, 8.22], [-4.95, 0.95, 9.88], [-6.6, 1.9, 13.19], [-4.95, 0.95, 14.86], [-6.6, 1.9, 16.52], [-4.95, 0.95, 19.73], [-6.6, 1.9, 21.4], [-4.95, 0.95, 23.07], [-6.63, 1.88, 26.37], [-4.98, 0.93, 28.04], [-6.63, 1.89, 29.7], [-6.59, 3.8, 6.55], [-8.24, -0.96, 8.22], [-6.59, 3.8, 9.88], [-8.25, -0.95, 13.19], [-6.6, 3.81, 14.86], [-8.25, -0.95, 16.52], [-6.6, 3.81, 19.73], [-8.25, -0.95, 21.4], [-6.6, 3.81, 23.07], [-8.28, -0.97, 26.37], [-6.63, 3.79, 28.03], [-8.28, -0.97, 29.69], [-1.64, 0.95, 6.55], [-3.3, 1.9, 8.22], [-1.65, 0.95, 9.88], [-3.3, 1.9, 13.19], [-1.65, 0.95, 14.86], [-3.3, 1.9, 16.52], [-1.65, 0.95, 19.73], [-3.3, 1.9, 21.4], [-1.65, 0.95, 23.07], [-3.33, 1.88, 26.37], [-1.68, 0.93, 28.03], [-3.33, 1.88, 29.7], [-3.29, 3.8, 6.55], [-4.95, 4.76, 8.22], [-3.3, 3.8, 9.88], [-4.95, 4.76, 13.19], [-3.3, 3.81, 14.86], [-4.95, 4.76, 16.52], [-3.3, 3.81, 19.73], [-4.95, 4.76, 21.4], [-3.3, 3.81, 23.07], [-4.98, 4.74, 26.37], [-3.33, 3.79, 28.03], [-4.98, 4.74, 29.69], [-13.19, -1.91, 6.55], [-14.84, -0.96, 8.22], [-13.19, -1.91, 9.88], [-0.0, 1.9, 13.19], [-13.2, -1.9, 14.86], [-0.0, 1.9, 16.52], [-13.2, -1.9, 19.73], [-0.0, 1.9, 21.4], [-13.2, -1.9, 23.07], [-0.03, 1.89, 26.37], [-13.23, -1.93, 28.04], [-0.03, 1.89, 29.69], [-14.84, 0.95, 6.55], [-1.65, 4.76, 8.22], [-14.84, 0.95, 9.88], [-1.65, 4.76, 13.19], [-0.0, 3.81, 14.86], [-1.65, 4.76, 16.52], [-0.0, 3.81, 19.73], [-1.65, 4.76, 21.4], [-0.0, 3.81, 23.07], [-1.68, 4.75, 26.37], [-0.03, 3.79, 28.03], [-1.68, 4.75, 29.69], [-5.55, 0.44, 53.93], [-5.54, 3.3, 53.85], [-5.54, 3.3, 51.06], [-5.54, 0.44, 51.12], [-5.55, 0.44, 47.95], [-5.55, 3.3, 47.95], [-5.55, 3.3, 44.96], [-5.55, 0.44, 44.96], [-5.55, 0.44, 41.96], [-5.55, 3.3, 41.96], [-5.55, 3.3, 38.97], [-5.55, 0.44, 38.97], [-5.54, 0.44, 35.86], [-5.54, 3.3, 35.82], [-5.56, 3.29, 32.94], [-5.53, 0.44, 33.1], [-11.49, 0.44, 53.93], [-11.48, 3.3, 53.85], [-11.48, 3.3, 51.06], [-11.48, 0.44, 51.12], [-11.49, 0.44, 47.95], [-11.49, 3.3, 47.95], [-11.49, 3.3, 44.96], [-11.49, 0.44, 44.96], [-11.49, 0.44, 41.96], [-11.49, 3.3, 41.96], [-11.49, 3.3, 38.97], [-11.49, 0.44, 38.97], [-11.48, 0.44, 35.86], [-11.48, 3.3, 35.82], [-11.5, 3.29, 32.95], [-11.47, 0.44, 33.11], [-8.52, 3.29, 53.93], [-8.51, 0.44, 53.85], [-8.51, 0.44, 51.06], [-8.51, 3.3, 51.12], [-8.52, 3.3, 47.95], [-8.52, 0.44, 47.95], [-8.52, 0.44, 44.96], [-8.52, 3.3, 44.96], [-8.52, 3.3, 41.96], [-8.52, 0.44, 41.96], [-8.52, 0.44, 38.97], [-8.52, 3.3, 38.97], [-8.51, 3.3, 35.86], [-8.51, 0.44, 35.82], [-8.53, 0.43, 32.95], [-8.5, 3.28, 33.1], [-2.58, 3.29, 53.93], [-2.57, 0.44, 53.85], [-2.57, 0.44, 51.06], [-2.57, 3.3, 51.12], [-2.58, 3.3, 47.95], [-2.58, 0.44, 47.95], [-2.58, 0.44, 44.96], [-2.58, 3.3, 44.96], [-2.58, 3.3, 41.96], [-2.58, 0.44, 41.96], [-2.58, 0.44, 38.97], [-2.58, 3.3, 38.97], [-2.57, 3.29, 35.85], [-2.57, 0.43, 35.82], [-2.59, 0.44, 32.94], [-2.56, 3.3, 33.1], [-14.46, -2.42, 53.93], [-14.45, 0.44, 53.85], [-14.45, 0.44, 51.06], [-14.45, -2.42, 51.12], [-14.46, -2.41, 47.95], [-14.46, 0.44, 47.95], [-14.46, 0.44, 44.96], [-14.46, -2.41, 44.96], [-14.46, -2.41, 41.96], [-14.46, 0.44, 41.96], [-14.46, 0.44, 38.97], [-14.46, -2.41, 38.97], [-14.45, -2.42, 35.86], [-14.45, 0.43, 35.82], [-14.47, 0.43, 32.95], [-14.44, -2.42, 33.11]], "relaxed_positions_A": [[-11.54, 0.95, 6.55], [-13.19, 1.9, 8.22], [-11.54, 0.95, 9.88], [-13.2, 1.9, 13.19], [-11.55, 0.95, 14.86], [-13.2, 1.9, 16.52], [-11.55, 0.95, 19.73], [-13.2, 1.9, 21.4], [-11.55, 0.95, 23.07], [-13.22, 1.89, 26.35], [-11.57, 0.93, 28.02], [-13.22, 1.89, 29.69], [-8.24, 0.95, 6.55], [-9.89, 1.9, 8.22], [-8.24, 0.95, 9.88], [-9.9, 1.9, 13.19], [-8.25, 0.95, 14.86], [-9.9, 1.9, 16.52], [-8.25, 0.95, 19.73], [-9.9, 1.9, 21.4], [-8.25, 0.95, 23.07], [-9.92, 1.89, 26.35], [-8.27, 0.94, 28.01], [-9.92, 1.89, 29.69], [-9.89, 3.8, 6.55], [-11.54, -0.96, 8.22], [-9.89, 3.8, 9.88], [-11.55, -0.95, 13.19], [-9.9, -1.9, 14.86], [-11.55, -0.95, 16.52], [-9.9, -1.9, 19.73], [-11.55, -0.95, 21.4], [-9.9, -1.9, 23.07], [-11.57, -0.97, 26.35], [-9.92, 3.79, 28.02], [-11.57, -0.97, 29.68], [-4.94, 0.95, 6.55], [-6.59, 1.9, 8.22], [-4.95, 0.95, 9.88], [-6.6, 1.9, 13.19], [-4.95, 0.95, 14.86], [-6.6, 1.9, 16.52], [-4.95, 0.95, 19.73], [-6.6, 1.9, 21.4], [-4.95, 0.95, 23.07], [-6.62, 1.89, 26.35], [-4.97, 0.93, 28.02], [-6.62, 1.89, 29.68], [-6.59, 3.8, 6.55], [-8.24, -0.96, 8.22], [-6.59, 3.8, 9.88], [-8.25, -0.95, 13.19], [-6.6, 3.81, 14.86], [-8.25, -0.95, 16.52], [-6.6, 3.81, 19.73], [-8.25, -0.95, 21.4], [-6.6, 3.81, 23.07], [-8.27, -0.97, 26.35], [-6.62, 3.79, 28.02], [-8.27, -0.97, 29.68], [-1.64, 0.95, 6.55], [-3.3, 1.9, 8.22], [-1.65, 0.95, 9.88], [-3.3, 1.9, 13.19], [-1.65, 0.95, 14.86], [-3.3, 1.9, 16.52], [-1.65, 0.95, 19.73], [-3.3, 1.9, 21.4], [-1.65, 0.95, 23.07], [-3.32, 1.89, 26.35], [-1.67, 0.94, 28.01], [-3.33, 1.88, 29.68], [-3.29, 3.8, 6.55], [-4.95, 4.76, 8.22], [-3.3, 3.8, 9.88], [-4.95, 4.76, 13.19], [-3.3, 3.81, 14.86], [-4.95, 4.76, 16.52], [-3.3, 3.81, 19.73], [-4.95, 4.76, 21.4], [-3.3, 3.81, 23.07], [-4.97, 4.74, 26.35], [-3.32, 3.79, 28.02], [-4.97, 4.74, 29.68], [-13.19, -1.91, 6.55], [-14.84, -0.96, 8.22], [-13.19, -1.91, 9.88], [0.0, 1.9, 13.19], [-13.2, -1.9, 14.86], [0.0, 1.9, 16.52], [-13.2, -1.9, 19.73], [0.0, 1.9, 21.4], [-13.2, -1.9, 23.07], [-0.02, 1.89, 26.35], [-13.22, -1.92, 28.02], [-0.03, 1.89, 29.68], [-14.84, 0.95, 6.55], [-1.65, 4.76, 8.22], [-14.84, 0.95, 9.88], [-1.65, 4.76, 13.19], [0.0, 3.81, 14.86], [-1.65, 4.76, 16.52], [0.0, 3.81, 19.73], [-1.65, 4.76, 21.4], [0.0, 3.81, 23.07], [-1.67, 4.75, 26.35], [-0.02, 3.8, 28.01], [-1.67, 4.75, 29.68], [-5.54, 0.43, 53.87], [-5.53, 3.3, 53.79], [-5.53, 3.3, 51.0], [-5.53, 0.44, 51.07], [-5.54, 0.44, 47.9], [-5.54, 3.3, 47.9], [-5.54, 3.3, 44.9], [-5.54, 0.44, 44.9], [-5.54, 0.44, 41.91], [-5.54, 3.3, 41.91], [-5.54, 3.3, 38.91], [-5.54, 0.44, 38.91], [-5.54, 0.44, 35.84], [-5.54, 3.3, 35.78], [-5.55, 3.29, 32.95], [-5.53, 0.44, 33.05], [-11.48, 0.43, 53.87], [-11.47, 3.3, 53.79], [-11.47, 3.3, 51.0], [-11.47, 0.44, 51.07], [-11.48, 0.44, 47.9], [-11.48, 3.3, 47.9], [-11.48, 3.3, 44.9], [-11.48, 0.44, 44.9], [-11.48, 0.44, 41.91], [-11.48, 3.3, 41.91], [-11.48, 3.3, 38.91], [-11.48, 0.44, 38.91], [-11.48, 0.44, 35.84], [-11.48, 3.3, 35.78], [-11.49, 3.29, 32.95], [-11.47, 0.45, 33.05], [-8.51, 3.29, 53.87], [-8.5, 0.44, 53.79], [-8.5, 0.44, 51.0], [-8.5, 3.3, 51.07], [-8.51, 3.3, 47.9], [-8.51, 0.44, 47.9], [-8.51, 0.44, 44.9], [-8.51, 3.3, 44.9], [-8.51, 3.3, 41.91], [-8.51, 0.44, 41.91], [-8.51, 0.44, 38.91], [-8.51, 3.3, 38.91], [-8.51, 3.3, 35.84], [-8.51, 0.44, 35.77], [-8.52, 0.44, 32.95], [-8.51, 3.3, 33.05], [-2.57, 3.29, 53.87], [-2.56, 0.44, 53.79], [-2.57, 0.44, 51.0], [-2.56, 3.3, 51.07], [-2.57, 3.3, 47.9], [-2.57, 0.44, 47.9], [-2.57, 0.44, 44.9], [-2.57, 3.3, 44.9], [-2.57, 3.3, 41.91], [-2.57, 0.44, 41.91], [-2.57, 0.44, 38.91], [-2.57, 3.3, 38.91], [-2.57, 3.3, 35.84], [-2.57, 0.44, 35.78], [-2.59, 0.44, 32.95], [-2.57, 3.3, 33.05], [-14.45, -2.42, 53.87], [-14.44, 0.44, 53.79], [-14.44, 0.44, 51.0], [-14.44, -2.42, 51.07], [-14.45, -2.42, 47.9], [-14.45, 0.44, 47.9], [-14.45, 0.44, 44.9], [-14.45, -2.42, 44.9], [-14.45, -2.42, 41.91], [-14.45, 0.44, 41.91], [-14.45, 0.44, 38.91], [-14.45, -2.42, 38.91], [-14.45, -2.42, 35.84], [-14.45, 0.44, 35.78], [-14.46, 0.44, 32.95], [-14.44, -2.42, 33.05]], "largest_force_eV_per_A": 0.025}, "notes_on_the_results": {"warnings": ["Spin–orbit coupling may close or invert PbS's gap, so its edges may be out by a few tenths of an eV.", "The comparison with measurements had no search of the whole zone, and took every spin–orbit shift from r²SCAN, so it doesn't test how the edges of PbS are found here."]}, "run_times": ["structure search with the learned potential PET-MAD and D3 (188 atoms): 177 s on 16 vCPUs (Intel Xeon).", "r²SCAN+rVV10 potentials and edges of a bulk crystal in our DFT code, 2 runs (2 to 6 atoms): 5 to 6 s each on 16 vCPUs (AMD EPYC).", "HSE06 band edges of a bulk crystal in our DFT code, 2 runs (2 to 6 atoms): 8 to 15 s each on 16 vCPUs (AMD EPYC).", "r²SCAN+rVV10 relaxation of a slab in our DFT code, 3 runs (80 to 188 atoms): 34 to 1,261 s each on 16 vCPUs (AMD EPYC).", "r²SCAN+rVV10 single point of a slab in our DFT code, 3 runs (80 to 188 atoms): 25 to 356 s each on 16 vCPUs (AMD EPYC).", "HSE06 band edges of WSe₂, at listed points and over the zone, in our DFT code (6 atoms): 14 s on 16 vCPUs (AMD EPYC).", "HSE06 band edges of PbS, at listed points and over the zone, in our DFT code (2 atoms): 9 s on 16 vCPUs (AMD EPYC).", "HSE06 band edges of PbS over the zone, without and with spin–orbit coupling, each started from r²SCAN, in our DFT code (2 atoms): 54 s on 16 vCPUs (Intel Xeon)."]}